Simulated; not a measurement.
{"material": "P-3m1 CaI₂(0001) on P-4m2 InGaP₂(100) [zincblende (110)]", "family": "junctions of semiconductors and insulators", "design": {"substrate": "InGaP2", "film": "CaI2", "fit": 1}, "method": "One abrupt interface between two stoichiometric slabs in vacuum, at 0 K, with the film strained to the substrate. Indices are on the axes of each space group's standard setting. Each crystal was relaxed beforehand in r²SCAN+rVV10 in VASP. The learned potential PET-MAD ranked its faces and endings, and with D3 chose the arrangement, and but for magnetic metals and some other magnets set the film's thinning and inner displacements and each slab's far face, which DFT holds as they are. r²SCAN+rVV10 in our DFT code (PAW, 480 eV, dipole correction) relaxed up to 6 Å on each side of the interface, and the same atoms of each slab alone, for up to three pairs of endings. The values are those of the pair with the highest work of separation less the cost of its two cuts, which is the potential's less what the bare slabs gain in DFT. Band edges are those of the unstrained bulk crystals in HSE06, plus any spin–orbit shift from r²SCAN in VASP, lined up by the atoms' potentials in each slab's middle, and followed to the interface along any field there.", "check_against_measurements": {"summary": "The valence offsets were compared with published measurements on 103 pairs, whatever face was measured, and the conduction offsets on 40, many of them derived from measured gaps. They were 0.91 and 0.93 eV off (root mean square). Half of the valence offsets were within 0.38 eV, but 19 missed by over 1 eV, and the worst by 3.9 eV. Sorted afterwards, those with a face that is said to be made neutral by a partly filled plane, or with a warning of a field, did no better than predicting no change, and those with a gap of over 6 eV were about 1.2 eV off. The work and the dipole are unchecked. About a fifth of the library was added after this comparison: most of its magnets, ordered alloys and semimetals, every crystal of over 24 atoms, and those with Pr, Nd or a noble gas.", "properties": {"valence offset": {"bar": "missed, with a mean error in a change of 0.92 eV, against a bar of 0.35 and 1.76 for predicting no change", "least_change_taken_as_resolved": "0.95 eV"}, "conduction offset": {"bar": "missed, with a mean error in a change of 0.70 eV, against a bar of 0.35 and 1.42 for predicting no change", "least_change_taken_as_resolved": "0.95 eV"}}}, "warnings": ["Under this face, InGaP₂'s ordered cell has planes with unlike shares of In and Ga, where a random alloy's are alike. So its bare levels and the values belong to this ordering and ending, and needn't be the alloy's.", "InGaP₂ is a small ordered cell, which stands for a crystal whose mixed atoms are usually disordered. Its gap and band edges may differ from a random one's by a few tenths of an eV.", "Nothing tests how far the two crystals would react in time, or whether this interface could be grown. Other faces, endings or oxygen contents can give very different values."], "substrate": {"formula": "InGaP2", "space_group": "P-4m2", "lattice_lengths_A": [3.985, 3.985, 5.709], "face": "(100)", "cells_in_the_ending": 1, "outer_planes_before_relaxing": "InP, GaP at 2.0 Å", "on_the_relaxed_bare_face": "each element's outermost atom lies at a depth of 0.0 Å for P, 0.6 Å for In and 2.1 Å for Ga", "hse06_gap_eV": 1.78, "r2scan_rvv10_gap_without_spin_orbit_coupling_eV": 1.39, "spin_orbit_coupling_included": true, "bare_ionisation_energy_eV": 5.42, "bare_electron_affinity_eV": 3.64}, "film": {"formula": "CaI2", "space_group": "P-3m1", "lattice_lengths_A": [4.473, 4.473, 6.988], "face": "(0001)", "cells_in_the_ending": 1, "outer_planes_before_relaxing": "I, Ca at 1.8 Å", "on_the_relaxed_bare_face": "each element's outermost atom lies at a depth of 0.0 Å for I and 1.7 Å for Ca", "note": "The lattice lengths are the unstrained crystal's, and the bare levels the strained film's.", "hse06_gap_eV": 4.28, "r2scan_rvv10_gap_without_spin_orbit_coupling_eV": 3.91, "spin_orbit_coupling_included": true, "bare_ionisation_energy_eV": 6.84, "bare_electron_affinity_eV": 2.56}, "fit": "5 cells of CaI₂(0001) on 4 of InGaP₂(100), with [1-100] along [010], in 91.0 Å² and 141 atoms; the film is strained by +2.9% and +2.1% in the plane and −2.4% along its normal", "values": {"valence_offset_eV": -1.81, "conduction_offset_eV": 0.69, "work_of_separation_J_per_m2": 0.21, "shortest_distance_across_A": 3.58, "interface_dipole_eV": -0.39, "alignment": "straddling (type I), with the lower conduction edge in InGaP₂ and the higher valence edge in InGaP₂"}, "standard_errors": {}, "definitions": {"valence_offset_eV": "The film's valence edge less the substrate's.", "conduction_offset_eV": "The film's conduction edge less the substrate's.", "work_of_separation_J_per_m2": "The energy to part the interface into two relaxed slabs, with the film still strained.", "shortest_distance_across_A": "The shortest distance between an atom of the substrate and one of the film.", "interface_dipole_eV": "How far joining raises the film's levels against the substrate's, from where a common vacuum level puts them."}, "search": ["the learned potential PET-MAD, with D3's dispersion, relaxed 32 placings of 2 pairs of endings, and has a work of separation of 0.20 J/m² for this one", "InGaP₂ ends, before relaxing and in one cell of its face, in InP, GaP at 2.0 Å", "CaI₂ ends, before relaxing and in one cell of its face, in I, Ca at 1.8 Å", "InGaP₂'s indices are on its ordered cell's axes, and its (100) is the (110) face of its parent zincblende"], "other_endings": ["in the same DFT with InGaP₂ ending in GaP, InP at 2.0 Å, which ranks 0.03 J/m² behind: valence offset −1.32 eV, conduction offset +1.17 eV, dipole −0.25 eV and work of separation 0.18 J/m², with a bare ionisation energy of 5.76 eV for InGaP₂ and I–P nearest across (its joined cell's furthest atom, of Ga, moved 0.57 Å)"], "bonding": "shortest distance across 3.58 Å (I–In, the film's atom first); contacts within 1.17 times their covalent radii and 0.7 Å of both atoms' shortest: none", "structure": {"cell_A": [[-7.969, 0.0, 0.0], [-3.985, -11.418, 0.0], [0.0, 0.0, 56.0]], "symbols": "Ga P In P Ga P In P Ga P In P Ga P In P Ga P In P Ga P In P Ga P In P Ga P In P Ga P In P Ga P In P Ga P In P Ga P In P Ga P In P Ga P In P Ga P In P Ga P In P Ga P In P Ga P In P Ga P In P Ga P In P Ga P In P Ga P In P Ga P In P Ga P In P I Ca I I Ca I I Ca I I Ca I I Ca I I Ca I I Ca I I Ca I I Ca I I Ca I I Ca I I Ca I I Ca I I Ca I I Ca I", "substrate_atoms": 96, "positions_from_the_learned_potential_A": [[-5.98, -3.21, 7.49], [-7.97, -4.26, 6.8], [-7.97, -5.69, 8.94], [-5.98, -1.53, 9.11], [-5.97, -2.87, 11.09], [-7.97, -4.19, 11.02], [-7.97, -5.71, 13.04], [-5.98, -1.55, 13.04], [-5.98, -2.85, 15.04], [-7.97, -4.16, 15.04], [-7.97, -5.71, 17.03], [-5.98, -1.55, 17.03], [-5.98, -2.85, 19.02], [-7.97, -4.16, 19.02], [-7.97, -5.71, 21.01], [-5.98, -1.55, 21.01], [-5.98, -2.85, 23.01], [-7.97, -4.16, 23.01], [-7.97, -5.72, 24.99], [-5.98, -1.57, 24.99], [-5.98, -2.85, 27.02], [-7.97, -4.17, 27.01], [-7.97, -6.07, 28.64], [-5.99, -1.75, 29.12], [-2.0, -3.21, 7.49], [-3.99, -4.26, 6.8], [-3.98, -5.69, 8.94], [-1.99, -1.53, 9.11], [-1.99, -2.87, 11.09], [-3.98, -4.19, 11.02], [-3.98, -5.71, 13.04], [-1.99, -1.55, 13.04], [-1.99, -2.85, 15.04], [-3.98, -4.16, 15.04], [-3.98, -5.71, 17.03], [-1.99, -1.55, 17.03], [-1.99, -2.85, 19.02], [-3.98, -4.16, 19.02], [-3.98, -5.71, 21.01], [-1.99, -1.55, 21.01], [-1.99, -2.85, 23.01], [-3.98, -4.16, 23.01], [-3.99, -5.72, 24.99], [-1.99, -1.57, 25.0], [-1.99, -2.85, 27.03], [-3.99, -4.16, 27.01], [-3.99, -6.1, 28.59], [-1.99, -1.75, 29.13], [-5.98, -8.92, 7.49], [-7.97, -9.97, 6.8], [-7.97, -11.4, 8.94], [-5.98, -7.24, 9.11], [-5.97, -8.58, 11.09], [-7.97, -9.9, 11.02], [-3.98, 0.0, 13.04], [-5.98, -7.26, 13.04], [-5.98, -8.56, 15.04], [-7.97, -9.87, 15.04], [-3.98, 0.0, 17.03], [-5.98, -7.26, 17.03], [-5.98, -8.56, 19.02], [-7.97, -9.87, 19.02], [-3.98, 0.0, 21.01], [-5.98, -7.26, 21.01], [-5.98, -8.56, 23.01], [-7.97, -9.87, 23.01], [-3.98, -0.01, 24.98], [-5.98, -7.28, 25.0], [-5.99, -8.57, 27.03], [-7.97, -9.89, 27.01], [-3.99, -0.4, 28.6], [-5.98, -7.46, 29.12], [-9.97, -8.92, 7.49], [-3.99, -9.97, 6.8], [-3.98, -11.4, 8.94], [-9.96, -7.24, 9.11], [-9.96, -8.58, 11.09], [-3.98, -9.9, 11.02], [0.0, 0.0, 13.04], [-9.96, -7.26, 13.04], [-9.96, -8.56, 15.04], [-3.98, -9.87, 15.04], [0.0, 0.0, 17.03], [-9.96, -7.26, 17.03], [-9.96, -8.56, 19.02], [-3.98, -9.87, 19.02], [0.0, 0.0, 21.01], [-9.96, -7.26, 21.01], [-9.96, -8.56, 23.01], [-3.98, -9.87, 23.01], [-7.97, -0.0, 25.0], [-9.96, -7.28, 25.0], [-9.95, -8.56, 27.03], [-3.99, -9.87, 27.02], [-7.97, -0.36, 28.64], [-9.96, -7.45, 29.12], [-6.69, -2.03, 49.2], [-9.35, -11.17, 47.49], [-4.03, -11.17, 45.76], [-6.68, -2.03, 42.42], [-9.33, -11.17, 40.69], [-4.01, -11.17, 38.96], [-6.74, -2.01, 35.64], [-9.28, -11.17, 34.01], [-3.94, -11.1, 32.14], [-2.71, -4.32, 49.2], [-1.38, -2.04, 47.49], [-4.03, -2.04, 45.76], [-2.69, -4.32, 42.42], [-1.36, -2.04, 40.69], [-4.01, -2.04, 38.96], [-2.58, -4.31, 35.62], [-1.33, -2.05, 33.82], [-4.04, -2.06, 32.31], [-10.68, -8.89, 49.2], [-9.35, -6.6, 47.49], [-4.03, -6.6, 45.76], [-10.66, -8.89, 42.42], [-9.33, -6.6, 40.69], [-4.01, -6.6, 38.96], [-10.65, -8.86, 35.62], [-9.28, -6.62, 33.89], [-4.0, -6.51, 32.28], [-6.69, -6.6, 49.2], [-5.36, -4.32, 47.49], [-8.01, -4.32, 45.76], [-6.68, -6.6, 42.42], [-5.34, -4.32, 40.69], [-8.0, -4.32, 38.96], [-6.68, -6.62, 35.65], [-5.32, -4.3, 34.05], [-7.91, -4.36, 32.1], [-6.69, -11.17, 49.2], [-5.36, -8.89, 47.49], [-8.01, -8.89, 45.76], [-6.68, -11.17, 42.42], [-5.34, -8.89, 40.69], [-8.0, -8.89, 38.96], [-6.58, -11.19, 35.62], [-5.33, -8.87, 33.92], [-7.97, -8.97, 32.2]], "relaxed_positions_A": [[-5.98, -3.21, 7.49], [-7.97, -4.26, 6.8], [-7.97, -5.69, 8.94], [-5.98, -1.53, 9.11], [-5.97, -2.87, 11.09], [-7.97, -4.19, 11.02], [-7.97, -5.71, 13.04], [-5.98, -1.55, 13.04], [-5.98, -2.85, 15.04], [-7.97, -4.16, 15.04], [-7.97, -5.71, 17.03], [-5.98, -1.55, 17.03], [-5.98, -2.85, 19.02], [-7.97, -4.16, 19.02], [-7.97, -5.71, 21.01], [-5.98, -1.55, 21.01], [-5.98, -2.85, 23.01], [-7.97, -4.16, 23.01], [-7.97, -5.71, 24.99], [-5.98, -1.57, 25.0], [-5.98, -2.84, 27.03], [-7.97, -4.16, 27.02], [-7.97, -6.07, 28.64], [-5.99, -1.75, 29.12], [-2.0, -3.21, 7.49], [-3.99, -4.26, 6.8], [-3.98, -5.69, 8.94], [-1.99, -1.53, 9.11], [-1.99, -2.87, 11.09], [-3.98, -4.19, 11.02], [-3.98, -5.71, 13.04], [-1.99, -1.55, 13.04], [-1.99, -2.85, 15.04], [-3.98, -4.16, 15.04], [-3.98, -5.71, 17.03], [-1.99, -1.55, 17.03], [-1.99, -2.85, 19.02], [-3.98, -4.16, 19.02], [-3.98, -5.71, 21.01], [-1.99, -1.55, 21.01], [-1.99, -2.85, 23.01], [-3.98, -4.16, 23.01], [-3.98, -5.72, 24.99], [-1.99, -1.57, 25.0], [-1.99, -2.84, 27.04], [-3.99, -4.15, 27.01], [-3.99, -6.08, 28.6], [-1.99, -1.75, 29.13], [-5.98, -8.92, 7.49], [-7.97, -9.97, 6.8], [-7.97, -11.4, 8.94], [-5.98, -7.24, 9.11], [-5.97, -8.58, 11.09], [-7.97, -9.9, 11.02], [-3.98, 0.0, 13.04], [-5.98, -7.26, 13.04], [-5.98, -8.56, 15.04], [-7.97, -9.87, 15.04], [-3.98, 0.0, 17.03], [-5.98, -7.26, 17.03], [-5.98, -8.56, 19.02], [-7.97, -9.87, 19.02], [-3.98, 0.0, 21.01], [-5.98, -7.26, 21.01], [-5.98, -8.56, 23.01], [-7.97, -9.87, 23.01], [-3.98, -0.01, 24.99], [-5.98, -7.28, 25.0], [-5.99, -8.55, 27.03], [-7.97, -9.88, 27.02], [-3.99, -0.38, 28.61], [-5.98, -7.46, 29.13], [-9.97, -8.92, 7.49], [-3.99, -9.97, 6.8], [-3.98, -11.4, 8.94], [-9.96, -7.24, 9.11], [-9.96, -8.58, 11.09], [-3.98, -9.9, 11.02], [0.0, 0.0, 13.04], [-9.96, -7.26, 13.04], [-9.96, -8.56, 15.04], [-3.98, -9.87, 15.04], [0.0, 0.0, 17.03], [-9.96, -7.26, 17.03], [-9.96, -8.56, 19.02], [-3.98, -9.87, 19.02], [0.0, 0.0, 21.01], [-9.96, -7.26, 21.01], [-9.96, -8.56, 23.01], [-3.98, -9.87, 23.01], [-7.97, -0.0, 25.0], [-9.96, -7.28, 25.0], [-9.95, -8.55, 27.03], [-3.99, -9.86, 27.02], [-7.97, -0.35, 28.63], [-9.97, -7.46, 29.13], [-6.67, -2.03, 49.31], [-9.32, -11.17, 47.6], [-4.0, -11.16, 45.88], [-6.65, -2.03, 42.54], [-9.3, -11.16, 40.81], [-3.99, -11.17, 39.08], [-6.73, -2.02, 35.66], [-9.29, -11.16, 34.0], [-3.94, -11.11, 32.16], [-2.68, -4.31, 49.31], [-1.35, -2.03, 47.6], [-4.0, -2.03, 45.88], [-2.67, -4.31, 42.54], [-1.33, -2.03, 40.81], [-3.99, -2.03, 39.08], [-2.59, -4.31, 35.63], [-1.32, -2.05, 33.82], [-4.04, -2.05, 32.33], [-10.65, -8.88, 49.31], [-9.32, -6.6, 47.6], [-4.0, -6.6, 45.88], [-10.64, -8.88, 42.54], [-9.3, -6.6, 40.81], [-3.99, -6.6, 39.08], [-10.65, -8.86, 35.63], [-9.28, -6.62, 33.88], [-4.0, -6.51, 32.29], [-6.67, -6.6, 49.31], [-5.34, -4.32, 47.6], [-7.99, -4.31, 45.88], [-6.65, -6.6, 42.54], [-5.32, -4.31, 40.81], [-7.97, -4.31, 39.08], [-6.68, -6.63, 35.66], [-5.33, -4.31, 34.04], [-7.91, -4.37, 32.12], [-6.67, -11.16, 49.31], [-5.34, -8.88, 47.6], [-7.99, -8.88, 45.88], [-6.65, -11.16, 42.54], [-5.32, -8.88, 40.81], [-7.97, -8.88, 39.08], [-6.59, -11.19, 35.63], [-5.33, -8.87, 33.9], [-7.97, -8.97, 32.21]], "largest_force_eV_per_A": 0.018}, "run_times": ["structure search with the learned potential PET-MAD and D3 (141 atoms): 190 s on 16 vCPUs (AMD EPYC).", "r²SCAN+rVV10 potentials and edges of a bulk crystal in our DFT code, 2 runs (3 to 4 atoms): 3 to 5 s each on 16 vCPUs (AMD EPYC).", "HSE06 band edges of a bulk crystal in our DFT code, 2 runs (3 to 4 atoms): 5 to 8 s each on 16 vCPUs (AMD EPYC).", "r²SCAN+rVV10 relaxation of a slab in our DFT code, 5 runs (45 to 141 atoms): 35 to 402 s each on 16 vCPUs (Intel Xeon).", "r²SCAN+rVV10 single point of a slab in our DFT code, 5 runs (45 to 141 atoms): 45 to 343 s each on 16 vCPUs (Intel Xeon)."]}